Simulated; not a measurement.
{"property": "migration barrier, by several methods", "host": "SrTiO3", "host_structure": "tetragonal", "defect": "vacancy of O", "charge": 2, "unpaired_electrons": 0, "definition": "One hop of an atom of O into the fully charged vacancy, over the shortest distance between two sites of that element (in r²SCAN's perfect crystal, 2.77 Å), counted from the lower of its two ends. It had one elastic band, and no other path or form was sought, so it needn't be the barrier to long-range diffusion. That charge needn't be the stable one. This hop runs at 90° to the c axis, which lies along z. That element also has another sort of site, where the vacancy's energy isn't compared here. Another, unlike hop has about the same length.", "in_every_method": "The structures are r²SCAN's, in fixed supercells on the host's r²SCAN lattice, and the other methods' values are at those. A method shares the doubts of those that it builds on. There is no zero-point, thermal or spin–orbit term, and the two functionals have no added dispersion term. The supercells have no spin polarisation. A charged cell has a uniform background, and no correction, which would nearly cancel in a barrier.", "check_against_measurements": "The measured barriers were in cubic halides, LiH, MgO and SrTiO₃, and all but one were under 1 eV, so they say little of other oxides, nitrides or higher charges, whose errors may be several times as large.", "methods": [{"method": "r²SCAN", "program": "dft", "how": "Plane-wave PAW DFT at 520 eV, in 270 sites. The structures were relaxed with one mean-value k-point, and the value is from single points with 2×2×2 k-points.", "known_error": "It missed 18 measured barriers of vacancies in simple salts and oxides by 0.10 eV on average (at worst 0.34 too low).", "barrier_eV": 0.52, "energies_of_the_band's_images_as_relaxed_eV": [0.0, 0.07, 0.36, 0.52, 0.38, 0.09, 0.0]}, {"method": "HSE06", "program": "dft", "how": "r²SCAN's value, plus the change from r²SCAN to HSE06 in self-consistent single points, in 80 sites at 520 eV with 2×2×2 k-points.", "known_error": "It missed 18 measured barriers of vacancies in simple salts and oxides by 0.12 eV on average (at worst 0.38 too low).", "barrier_eV": 0.45}, {"method": "RPA+ on r²SCAN's orbitals", "program": "dft", "how": "r²SCAN's value, plus the change from r²SCAN to exact exchange with random-phase correlation and a local short-range correction, evaluated once on r²SCAN's orbitals. That is for the whole cell of 80 sites at 500 eV, without the cores' correlation, at the one k-point (½, ½, 0).", "known_error": "It missed 18 measured barriers of vacancies in simple salts and oxides by 0.09 eV on average (at worst 0.33 too low). Another k-point moved its change by up to 0.24 eV in a test with a small gap, and by 0.03 or less in four others.", "barrier_eV": 0.55, "each_run_with_its_scf": ["15.0 minutes on 32 vCPUs, with 20 GiB", "14.5 minutes on 32 vCPUs, with 20 GiB"]}, {"method": "RPA+ on HSE06's orbitals", "program": "dft", "how": "HSE06's value, plus the change from HSE06 to exact exchange with random-phase correlation and a local short-range correction, evaluated once on HSE06's orbitals. That is for the whole cell of 80 sites at 500 eV, without the cores' correlation, at the one k-point (½, ½, 0).", "known_error": "It missed 18 measured barriers of vacancies in simple salts and oxides by 0.09 eV on average (at worst 0.34 too low). Other k-points moved its change by up to 0.05 eV in five hops in Si and Ge.", "barrier_eV": 0.56, "each_run_with_its_scf": ["18.6 minutes on 32 vCPUs, with 28 GiB", "22.2 minutes on 32 vCPUs, with 28 GiB"]}, {"method": "CCSD(T) embedded in RPA+", "program": "dft", "how": "The value in RPA+ on HSE06's orbitals, plus the change when coupled cluster with singles, doubles and perturbative triples replaces it for 64 electrons on and around 4 O, 2 Ti and 2 Sr, in the same cell and at the same k-point. It keeps about 8 to 11 virtual natural orbitals for each occupied one, with an MP2 correction for more. The rest of the crystal stays in RPA+.", "known_error": "It missed 18 measured barriers of vacancies in simple salts and oxides by 0.09 eV on average (at worst 0.34 too low). A larger region or more virtual orbitals moved it by up to 0.03 eV in five simple closed-shell hops.", "barrier_eV": 0.51, "each_run_with_its_scf_and_rpa": ["58.4 minutes on 32 vCPUs, with 42 GiB", "55.6 minutes on 32 vCPUs, with 43 GiB"]}], "warnings_in_those_runs": {"correlation_precision": "With these settings, the correlated method runs partly below double precision."}, "structures": {"about": "r²SCAN's places in the smaller cell, in Å, of the atoms near the change, at the minimum and then at the saddle, where like atoms are paired by nearness. A star marks CCSD(T)'s region.", "unit_cell_ang": [[-5.518, 0.0, 0.0], [0.0, 5.518, 0.0], [2.759, -2.759, -3.914]], "supercell_ang": [[-11.036, 0.0, 0.0], [0.0, 11.036, 0.0], [5.518, -5.518, -7.827]], "atoms": ["O* 0.00 0.00 0.00 → 0.18 1.22 -0.03", "Ti* -1.55 1.09 -0.05 → -1.59 1.23 -0.09", "Ti* 1.36 -1.56 -0.07 → 1.44 -1.63 -0.05", "Sr* 1.39 1.15 1.96 → 1.42 1.22 2.00", "Sr* 1.36 1.18 -2.06 → 1.39 1.22 -2.09", "O* -1.34 1.36 1.90 → -1.58 1.24 1.99", "O* -1.35 1.35 -1.92 → -1.59 1.23 -2.03", "O* 2.74 -0.20 0.00 → 2.76 -0.18 0.01", "O 1.30 -1.54 1.95 → 1.19 -1.40 1.89", "O 1.30 -1.52 -1.96 → 1.19 -1.39 -1.90", "O -2.82 -0.13 -0.01 → -2.63 -0.29 -0.01", "Sr -1.42 -1.60 1.93 → -1.48 -1.60 1.97", "O -0.07 -2.92 -0.01 → -0.14 -2.79 0.00", "O 2.54 2.54 0.00 → 2.76 2.65 0.00", "Sr -1.42 -1.59 -2.05 → -1.46 -1.60 -2.07", "Ti 1.45 4.09 -0.05 → 1.47 4.05 -0.05", "O -2.67 2.71 0.00 → -2.61 2.77 -0.02"]}, "run_times": ["r²SCAN relaxation of the crystal, in the DFT code (10 atoms): 13 s on 16 vCPUs (AMD EPYC).", "r²SCAN relaxation, in the DFT code, 4 runs (79 to 269 atoms): 25 to 230 s each on 16 vCPUs (AMD EPYC).", "r²SCAN elastic band, in the DFT code, 2 runs (79 to 269 atoms): 44 to 357 s each on 32 vCPUs (AMD EPYC).", "r²SCAN single point, in the DFT code, 4 runs (79 to 269 atoms): 21 to 263 s each on 16 vCPUs (AMD EPYC).", "HSE06 single point, in the DFT code, 2 runs (79 atoms): 90 s each on 16 vCPUs (AMD EPYC).", "RPA+ single point on r²SCAN's orbitals, in the DFT code, 2 runs (79 atoms): 871 to 902 s each on 32 vCPUs (AMD EPYC).", "RPA+ single point on HSE06's orbitals, in the DFT code, 2 runs (79 atoms): 1,116 to 1,332 s each on 32 vCPUs (AMD EPYC).", "CCSD(T) within RPA+ single point on HSE06's orbitals, in the DFT code, 2 runs (79 atoms): 3,341 to 3,504 s each on 32 vCPUs (AMD EPYC)."]}